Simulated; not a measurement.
{"reaction": "AlCl3 + SiH4 → Al(SiH3)Cl2 + HCl", "what": "Silylation in the gas: the SiH3 of SiH4 takes the place of Cl on Al, and that leaves with its H.", "about": "One reaction of two uncharged molecules in the gas. The first is a precursor for atomic layer or chemical vapour deposition, a fragment of one or the product of its earlier exchanges, and the other a co-reactant, etchant, by-product or radical that it may meet. Such reactions run where doses overlap, and are only analogues of those on a surface. The reaction was listed by rule, so the same pair may react faster in another way, and its molecules may never have been made. Each is taken as a monomer, though some, such as BH3 and many of Al's, dimerise. Formulas show which atoms are joined, and no multiple bonds.", "method": {"program": "PySCF 2.15.1, in Gaussian basis sets with density fitting. Elements beyond Kr have scalar-relativistic core potentials, and lighter ones no relativity.", "search": "The learned potential OrbMol-v2 searched each molecule's shapes, conformers and spins. It sought the path from random guesses with the bonds half made, and by drawing the free molecules together, and followed each saddle down on both sides. Isomers of one complex are taken to interconvert freely.", "structures": "The lowest few forms of each molecule and the lowest path's saddles were relaxed in ωB97X-D3(BJ), in def2-TZVP with def2-SVP on C and H. So were that path's intermediates, and the reactants' complex and the deepest one where the potential binds them by over 34 kJ/mol, in one whole spin. That functional also gave the harmonic vibrations (by finite differences), the dipoles, the Mayer bond orders and the Hirshfeld charges, whose free atoms are spherical, spin-restricted Hartree–Fock ones.", "energies": "Single points on those structures in def2-TZVPD, with no counterpoise correction. ωB97M-V is the main method, and each molecule has the spin that is lowest in it. Open shells are unrestricted, and so is a singlet saddle, pair's complex or molecule with a partly filled d shell, where ωB97X-D3(BJ) finds that lower. Those states were tested for stability only in that functional, from which the others start. The d⁰ molecules of Cr, Ru and Os were tested too, unless a doubt says otherwise, but are taken as open shells only where all four functionals prefer that by 8 kJ/mol or more, since exact exchange favours it. Other singlet molecules are restricted and untested. r²SCAN has no exact exchange, and usually puts barriers too low. Spin–orbit coupling is left out, but for the levels of free O, OH and halogen atoms, which are from separate first-order PBE0 runs in our DFT code.", "CCSD(T)": "On restricted Hartree–Fock orbitals with a frozen core, in def2-TZVPP, plus MP2's change on going to def2-QZVPP. It isn't extrapolated to a complete basis. Transition metals' outer s and p shells, and the d shells of Ga to Br and In to I, are correlated in these valence bases with no counterpoise correction, which overbinds their saddles and complexes (by up to 26 kJ/mol, or 39%, in a few tests in MP2).", "thermal_terms": "Ideal gases at 1 bar, of rigid rotors with unscaled harmonic vibrations, each in one conformer. The entropy of modes under about 100 cm⁻¹ is damped by Grimme's formula. All the methods share these terms.", "rates": "Transition-state theory from the free reactants over each saddle, with Eckart's tunnelling. That is in series with their meeting, as hard spheres 5 Å across, and with the products' parting, by detailed balance with such a meeting (or for a single product, with its falling apart at kT/h). They're forward rates, in the limit of high pressure, with any complex in a steady state. An error of 10 kJ/mol changes one eightfold at 300 °C. The shared entropies' error can be tenfold too, and isn't in the spread."}, "known_errors": ["Against measurements on small molecules, ωB97M-V missed three of our five marks. Its reaction enthalpies are off by 7 kJ/mol on average (8%) in 27 cases with no transition metal, which passed, and by 20 (24%) in 14 with one, which missed. Its 16 rates of abstraction are off threefold on average, which passed. Its 12 other rates are off twentyfold, and their changes between like cases by 106%, which missed. The worst are its only two of transition metals: Ti(NMe2)4 with NH3 is ten million times too slow, for no known reason, and Fe(CO)4 with H2, which changes spin, 20,000 times too fast. Its 20 activation energies are off by 7 kJ/mol (42%), which missed. In that order CCSD(T), which lacks that Ti case, is off by 6%, 16%, elevenfold, eightfold and 21%. Four more cases have no calculated rate. Nearly all the rates are of silanes and germanes, and none is of Mo, W, Ru, Rh or Ir, nor of an exchange between centres, a silylation, an addition to an oxo or a transfer of O.", "In 47 random cases with a rate, most of them small, a separate search from other random starts gave one over ten times higher in 1 (2%), by 300,000 times, and over ten times lower in 2.", "DFT refines only the potential's lowest saddle for a stage, unless that fails. "], "molecules": {"AlCl3": {"spin": "singlet", "reacting_bonds": ["Al–Cl 2.07 Å, order 1.27"], "charges_e": ["Al +0.54"], "dipole_D": 0.0, "symmetry_number": 6}, "SiH4": {"spin": "singlet", "reacting_bonds": ["H–Si 1.48 Å, order 0.96"], "dipole_D": 0.0, "symmetry_number": 12}, "Al(SiH3)Cl2": {"spin": "singlet", "reacting_bonds": ["Al–Si 2.42 Å, order 0.97"], "charges_e": ["Al +0.45"], "dipole_D": 1.48, "symmetry_number": 2}, "HCl": {"spin": "singlet", "reacting_bonds": ["H–Cl 1.28 Å, order 0.99"], "dipole_D": 1.26, "symmetry_number": 1}}, "reaction_enthalpy_at_298_K_kJ_mol": {"ωB97M-V": 144.8, "PW6B95-D3(BJ)": 137.2, "PBE0-D3(BJ)": 128.1, "r²SCAN-D4": 141.7, "CCSD(T)": 141.8, "range": "16.7 kJ/mol, 12% of their mean size", "signs": "agree"}, "of_which_zero_point_kJ_mol": -3.8, "reaction_entropy_at_298_K_J_mol_K": 27.5, "ωB97M-V_reaction_free_energy_at_1_bar_kJ_mol": {"100 °C": 134.9, "200 °C": 132.5, "300 °C": 130.1, "400 °C": 127.6}, "paths": [{"whole_spin": "singlet", "tries": 192, "path": "The lowest found. A lower one may exist.", "stages": [{"saddle_between": "the reactants' complex and the products' complex, by descents in DFT", "imaginary_mode_cm-1": "772i", "enthalpy_over_the_free_reactants_at_298_K_kJ_mol": {"ωB97M-V": 165.4, "PW6B95-D3(BJ)": 149.4, "PBE0-D3(BJ)": 130.9, "r²SCAN-D4": 134.9, "CCSD(T)": 167.7, "range": "36.8 kJ/mol, 25% of their mean size", "signs": "agree"}, "of_which_zero_point_kJ_mol": -4.3, "entropy_at_298_K_J_mol_K": -122.1, "parting": ["Al–Cl 2.35 Å, order 0.62", "H–Si 2.07 Å, order 0.22"], "forming": ["Al–Si 2.51 Å, order 0.70", "H–Cl 1.46 Å, order 0.55"], "other_bonds_between_the_two": ["Al–H 1.89 Å, order 0.15"], "charge_on_the_first_reactants_atoms_e": -0.06, "structure_Å": "Al 0.00 0.00 0.00; Cl -0.52 0.18 2.01; Cl -0.15 -1.81 -1.01; Cl 2.20 0.79 -0.25; Si -0.94 1.89 -1.36; H -0.86 3.26 -0.78; H -0.61 1.94 -2.81; H -2.34 1.39 -1.21; H 0.99 1.40 -0.80"}], "lowest_complexes_found": [{"what": "the products' complex", "enthalpy_over_the_free_reactants_at_298_K_kJ_mol": {"ωB97M-V": 114.9, "PW6B95-D3(BJ)": 107.5, "PBE0-D3(BJ)": 96.3, "r²SCAN-D4": 111.1, "range": "18.6 kJ/mol, 17% of their mean size", "signs": "agree"}, "entropy_at_298_K_J_mol_K": -92.8, "parting": ["Al–Cl 2.59 Å, order 0.36", "H–Si 4.38 Å, order 0.00"], "forming": ["Al–Si 2.41 Å, order 0.96", "H–Cl 1.29 Å, order 0.93"], "charge_on_the_first_reactants_atoms_e": -0.06}]}], "rates": {"°C": [100, 200, 300, 400], "log10_rate_constant_cm3_per_molecule_and_s": {"ωB97M-V": [-35.9, -30.9, -27.6, -25.3], "PW6B95-D3(BJ)": [-33.6, -29.1, -26.1, -24.0], "PBE0-D3(BJ)": [-31.1, -27.1, -24.5, -22.6], "r²SCAN-D4": [-31.7, -27.6, -24.9, -22.9], "CCSD(T)": [-36.2, -31.1, -27.8, -25.4], "range": [5.1, 4.0, 3.3, 2.8]}, "ωB97M-V_log10_chance_per_collision": [-26.5, -21.6, -18.3, -16.0], "ωB97M-V_limited_at_300_°C_by": "a saddle", "ωB97M-V_tunnelling_factor_at_the_highest_saddle": [1.5, 1.3, 1.2, 1.1]}, "run_times": ["search over shapes, conformers and spins, with the learned potential OrbMol-v2, 4 runs (2 to 7 atoms): 10 to 19 s each on 4 vCPUs (AMD EPYC, Intel Xeon).", "ωB97X-D3(BJ) relaxations and vibrations, and single points in four functionals, in PySCF, 3 runs (2 to 5 atoms): 8 to 68 s each on 4 vCPUs (AMD EPYC).", "ωB97X-D3(BJ) relaxations and vibrations, and single points in four functionals, in PySCF (7 atoms): 92 s on 8 vCPUs (AMD EPYC).", "search for a reaction's path, with the learned potential OrbMol-v2, 2 runs (9 atoms): 144 to 283 s each on 16 vCPUs (AMD EPYC).", "ωB97X-D3(BJ) saddle search and vibrations, and single points in four functionals, in PySCF (9 atoms): 763 s on 8 vCPUs (AMD EPYC).", "ωB97X-D3(BJ) relaxation of a complex, its vibrations, and single points in four functionals, in PySCF (9 atoms): 209 s on 8 vCPUs (AMD EPYC).", "CCSD(T) in a triple-zeta basis, and MP2 in that and a quadruple-zeta one, in PySCF, 2 runs (7 to 9 atoms): 113 to 457 s each on 8 vCPUs (AMD EPYC, Intel Xeon).", "CCSD(T) in a triple-zeta basis, and MP2 in that and a quadruple-zeta one, in PySCF, 3 runs (2 to 5 atoms): 4 to 81 s each on 4 vCPUs (AMD EPYC)."]}